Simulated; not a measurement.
{"material": "P6₄22 TaSi₂(10-10) on P4/nmm BiOCl(001)", "family": "metals on semiconductors and insulators", "design": {"substrate": "BiOCl", "film": "TaSi2", "fit": 1}, "method": "One abrupt interface between two stoichiometric slabs in vacuum, at 0 K, with the film strained to the substrate. Indices are on the axes of each space group's standard setting. Each crystal was relaxed beforehand in r²SCAN+rVV10 in VASP. The learned potential PET-MAD ranked its faces and endings, and with D3 chose the arrangement, and but for magnetic metals and some other magnets set the film's thinning and inner displacements and each slab's far face, which DFT holds as they are. r²SCAN+rVV10 in our DFT code (PAW, 480 eV, dipole correction) relaxed up to 6 Å on each side of the interface, and the same atoms of each slab alone, for up to three pairs of endings. The values are those of the pair with the highest work of separation less the cost of its two cuts, which is the potential's less what the bare slabs gain in DFT. Band edges are those of the unstrained bulk crystals in HSE06, plus any spin–orbit shift, lined up by the atoms' potentials in each slab's middle, and followed to the interface along any field there. The spin–orbit shifts of BiOCl are HSE06's own, on that build. They're how far the whole zone's edges move, against the mean potential, when the coupling is turned on.", "check_against_measurements": {"summary": "The barriers were compared with published measurements on 249 pairs, whatever face was measured and with a pair's two barriers related by its measured gap, and were 0.45 eV off for electrons and 0.53 for holes (root mean square), with the largest misses on wide gaps. Their differences between two substrates under one metal beat predicting none, though for electrons only narrowly without the gaps of over 5 eV, but those between two metals on one substrate didn't: they were 0.44 eV off against 0.38, though 70% of those measured at 0.2 eV or more had the right sign. The works were compared with those of 62 pairs, mostly from liquid drops on ceramics or glass and then raised by 28% (the median by which the solid metals' calculated surface energies exceed their liquids' measured surface tensions), and were 0.76 J/m² too high on average, most of all on nitrides, SiC and diamond, and their differences were worse than predicting none (1.04 against 0.54 J/m²). The dipole is unchecked. Where two metals' barriers were calculated to differ by 0.65 eV or more, the measured difference was typically a third of that, so a ranking of metals is the calculation's, and may not hold in real contacts. The 25 electron barriers that were calculated at 0.6 eV or less, with 1.5 eV or more for holes, were 0.5 eV too low on average. About a fifth of the library was added after this comparison: most of its magnets, ordered alloys and semimetals, every crystal of over 24 atoms, and those with Pr, Nd or a noble gas. Eleven electron barriers with those metals, seven of them Cr's, were then 0.77 eV off, or 0.43 without Cr on BN, which was 2.2 eV too low. Three more were stopped unfinished.", "properties": {"electron barrier": {"bar": "missed, with an error in a change of substrate of 0.63 eV, against a bar of 0.40 and 1.31 for predicting no change", "least_change_taken_as_resolved": "0.65 eV"}, "hole barrier": {"bar": "missed, with an error in a change of substrate of 0.80 eV, against a bar of 0.40 and 1.71 for predicting no change", "least_change_taken_as_resolved": "0.8 eV"}}, "failed": {"a barrier's change between two metals on one substrate": "an error of 0.44 eV, against a bar of 0.40 and 0.38 for predicting no change", "work of separation": "an error in a change of 1.04 J/m², against a bar of 0.45 and 0.54 for predicting no change"}}, "known_limit": "Against measurements of liquid metals on crystals with a gap, this method's works of separation did worse than predicting no change. They are those of ideal, clean faces, and can be many times the measured ones, above all on diamond, SiC and nitrides.", "warnings": ["Nothing tests how far the two crystals would react in time, or whether this interface could be grown. Other faces, endings or oxygen contents can give very different values."], "caution": "Some of these results are doubtful; see the notes after them.", "substrate": {"formula": "BiOCl", "space_group": "P4/nmm", "lattice_lengths_A": [3.893, 3.893, 7.352], "face": "(001)", "cells_in_the_ending": 1, "outer_planes_before_relaxing": "Cl, Bi at 1.3 Å, O₂ at 2.6 Å", "on_the_relaxed_bare_face": "each element's outermost atom lies at a depth of 0.0 Å for Cl, 1.4 Å for Bi and 2.6 Å for O", "hse06_gap_eV": 3.24, "r2scan_rvv10_gap_without_spin_orbit_coupling_eV": 3.0, "spin_orbit_coupling_included": true, "bare_ionisation_energy_eV": 8.23, "bare_electron_affinity_eV": 4.98}, "film": {"formula": "TaSi2", "space_group": "P6_422", "lattice_lengths_A": [4.767, 4.767, 6.553], "face": "(10-10)", "cells_in_the_ending": 1, "outer_planes_before_relaxing": "Ta, Si₂ at 0.7 Å, Si at 1.3 Å, Ta₂ at 2.1 Å", "on_the_relaxed_bare_face": "each element's outermost atom lies at a depth of 0.0 Å for Ta and 0.3 Å for Si", "note": "The lattice lengths are the unstrained crystal's, and the bare levels the strained film's.", "bare_work_function_eV": 3.86}, "fit": "3 cells of TaSi₂(10-10) on 6 of BiOCl(001), with [1-21-3] along [100], in 90.9 Å² and 189 atoms; the film is strained by +1.3% and −4.2% in the plane and +0.8% along its normal", "values": {"electron_barrier_eV": null, "hole_barrier_eV": null, "work_of_separation_J_per_m2": 0.88, "shortest_distance_across_A": 2.47, "interface_dipole_eV": null}, "standard_errors": {"electron_barrier_eV": null, "hole_barrier_eV": null, "interface_dipole_eV": null}, "definitions": {"electron_barrier_eV": "The substrate's conduction edge less the Fermi level.", "hole_barrier_eV": "The Fermi level less the substrate's valence edge.", "work_of_separation_J_per_m2": "The energy to part the interface into two relaxed slabs, with the film still strained.", "shortest_distance_across_A": "The shortest distance between an atom of the substrate and one of the film.", "interface_dipole_eV": "How far joining raises the film's levels against the substrate's, from where a common vacuum level puts them.", "standard_errors": "Rough allowances for tied endings, a field in a slab, charge in r²SCAN's bands or a semimetal's gap on the k-mesh. They aren't statistical, and leave out the method's own error."}, "search": ["the learned potential PET-MAD, with D3's dispersion, relaxed 32 placings of 2 pairs of endings, and has a work of separation of 1.02 J/m² for this one", "BiOCl ends, before relaxing and in one cell of its face, in Cl, Bi at 1.3 Å, O₂ at 2.6 Å", "TaSi₂ ends, before relaxing and in one cell of its face, in Ta, Si₂ at 0.7 Å, Si at 1.3 Å, Ta₂ at 2.1 Å", "TaSi₂ is chiral, and the search may have laid it in either hand"], "other_endings": null, "bonding": "shortest distance across 2.47 Å (Ta–Cl, the film's atom first); contacts within 1.17 times their covalent radii and 0.7 Å of both atoms' shortest: Ta–Cl 4.4 per nm² at 2.47–2.70 Å", "structure": {"cell_A": [[7.786, 0.0, 0.0], [0.0, 11.679, 0.0], [0.0, 0.0, 48.0]], "symbols": "Cl Bi O O Bi Cl Cl Bi O O Bi Cl Cl Bi O O Bi Cl Cl Bi O O Bi Cl Cl Bi O O Bi Cl Cl Bi O O Bi Cl Cl Bi O O Bi Cl Cl Bi O O Bi Cl Cl Bi O O Bi Cl Cl Bi O O Bi Cl Cl Bi O O Bi Cl Cl Bi O O Bi Cl Cl Bi O O Bi Cl Cl Bi O O Bi Cl Cl Bi O O Bi Cl Cl Bi O O Bi Cl Cl Bi O O Bi Cl Cl Bi O O Bi Cl Si Si Si Ta Ta Si Si Si Ta Si Si Si Ta Ta Si Si Si Ta Si Si Si Ta Ta Si Si Si Ta Si Si Si Ta Ta Si Si Si Ta Si Si Si Ta Ta Si Si Si Ta Si Si Si Ta Ta Si Si Si Ta Si Si Si Ta Ta Si Si Si Ta Si Si Si Ta Ta Si Si Si Ta Si Si Si Ta Ta Si Si Si Ta", "substrate_atoms": 108, "positions_from_the_learned_potential_A": [[1.95, 0.0, 7.23], [7.78, 1.95, 8.61], [7.78, 0.0, 9.86], [1.94, 1.95, 9.86], [1.94, 0.0, 11.11], [0.0, 1.95, 12.45], [1.95, 0.0, 14.62], [0.0, 1.95, 15.95], [0.0, 0.0, 17.21], [1.95, 1.95, 17.21], [1.95, 0.0, 18.47], [0.0, 1.95, 19.8], [1.95, 0.0, 21.98], [0.0, 1.97, 23.18], [7.78, 0.02, 24.47], [1.94, 1.95, 24.47], [1.95, 0.0, 25.65], [7.78, 1.98, 27.15], [1.95, 3.9, 7.23], [7.78, 5.84, 8.61], [7.78, 3.9, 9.86], [1.94, 5.84, 9.86], [1.94, 3.9, 11.11], [0.0, 5.84, 12.45], [1.95, 3.89, 14.62], [0.0, 5.84, 15.95], [0.0, 3.89, 17.21], [1.95, 5.84, 17.21], [1.95, 3.89, 18.47], [0.0, 5.84, 19.8], [1.95, 3.89, 21.98], [7.77, 5.82, 23.21], [7.78, 3.89, 24.53], [1.94, 5.84, 24.5], [1.99, 3.9, 25.7], [0.28, 5.71, 27.35], [1.95, 7.79, 7.23], [7.78, 9.73, 8.61], [7.78, 7.79, 9.86], [1.94, 9.73, 9.86], [1.94, 7.79, 11.11], [0.0, 9.73, 12.45], [1.95, 7.79, 14.62], [0.0, 9.73, 15.95], [0.0, 7.79, 17.21], [1.95, 9.73, 17.21], [1.95, 7.79, 18.47], [0.0, 9.73, 19.8], [1.95, 7.79, 21.98], [7.78, 9.74, 23.18], [7.77, 7.76, 24.49], [1.95, 9.74, 24.47], [1.9, 7.79, 25.7], [7.76, 9.75, 27.04], [5.84, 0.0, 7.23], [3.89, 1.95, 8.61], [3.89, 0.0, 9.86], [5.84, 1.95, 9.86], [5.84, 0.0, 11.11], [3.89, 1.95, 12.45], [5.84, 0.0, 14.62], [3.89, 1.95, 15.95], [3.89, 0.0, 17.21], [5.84, 1.95, 17.21], [5.84, 0.0, 18.47], [3.89, 1.95, 19.8], [5.84, 0.0, 21.98], [3.89, 1.95, 23.18], [3.9, 11.66, 24.47], [5.85, 1.97, 24.49], [5.84, 0.0, 25.66], [3.93, 1.93, 27.04], [5.84, 3.9, 7.23], [3.89, 5.84, 8.61], [3.89, 3.9, 9.86], [5.84, 5.84, 9.86], [5.84, 3.9, 11.11], [3.89, 5.84, 12.45], [5.84, 3.89, 14.62], [3.89, 5.84, 15.95], [3.89, 3.89, 17.21], [5.84, 5.84, 17.21], [5.84, 3.89, 18.47], [3.89, 5.84, 19.8], [5.84, 3.89, 21.98], [3.9, 5.86, 23.21], [3.91, 3.91, 24.49], [5.84, 5.84, 24.55], [5.82, 3.87, 25.7], [3.62, 5.97, 27.35], [5.84, 7.79, 7.23], [3.89, 9.73, 8.61], [3.89, 7.79, 9.86], [5.84, 9.73, 9.86], [5.84, 7.79, 11.11], [3.89, 9.73, 12.45], [5.84, 7.79, 14.62], [3.89, 9.73, 15.95], [3.89, 7.79, 17.21], [5.84, 9.73, 17.21], [5.84, 7.79, 18.47], [3.89, 9.73, 19.8], [5.84, 7.79, 21.98], [3.89, 9.71, 23.18], [3.9, 7.79, 24.53], [5.83, 9.72, 24.49], [5.86, 7.81, 25.71], [3.9, 9.71, 27.14], [2.77, 3.57, 40.77], [3.73, 0.32, 40.77], [7.14, 1.95, 40.39], [1.72, 1.58, 39.6], [4.78, 2.31, 39.59], [5.84, 11.68, 39.01], [3.48, 0.37, 38.17], [3.02, 3.52, 38.17], [4.54, 9.73, 37.57], [1.76, 1.69, 36.88], [4.73, 2.21, 36.88], [5.84, 0.0, 36.3], [3.05, 3.58, 35.49], [3.44, 0.31, 35.49], [4.54, 9.73, 34.81], [4.77, 2.3, 34.07], [1.72, 1.61, 34.08], [5.84, 0.0, 33.5], [3.06, 3.65, 32.75], [3.43, 0.26, 32.76], [7.13, 1.95, 32.22], [1.74, 1.66, 31.39], [4.74, 2.25, 31.39], [5.84, 0.0, 30.54], [3.38, 0.26, 29.99], [3.07, 3.66, 29.98], [4.52, 9.74, 29.54], [5.37, 7.46, 40.77], [6.33, 4.21, 40.77], [1.95, 5.84, 40.39], [4.31, 5.47, 39.6], [7.37, 6.2, 39.59], [0.65, 3.89, 39.01], [6.07, 4.27, 38.17], [5.61, 7.42, 38.17], [7.14, 1.95, 37.57], [4.35, 5.58, 36.88], [7.33, 6.1, 36.88], [0.65, 3.9, 36.3], [5.64, 7.47, 35.49], [6.04, 4.21, 35.49], [7.14, 1.95, 34.81], [7.36, 6.18, 34.07], [4.32, 5.5, 34.07], [0.65, 3.89, 33.48], [5.65, 7.54, 32.76], [6.02, 4.15, 32.76], [1.94, 5.85, 32.15], [4.38, 5.54, 31.4], [7.3, 6.15, 31.4], [0.62, 3.93, 30.59], [5.95, 4.11, 29.89], [5.73, 7.57, 29.88], [7.17, 1.94, 29.54], [0.18, 11.36, 40.77], [1.14, 8.1, 40.77], [4.55, 9.73, 40.39], [6.91, 9.37, 39.6], [2.18, 10.1, 39.59], [3.25, 7.78, 39.01], [0.88, 8.16, 38.17], [0.42, 11.31, 38.17], [1.95, 5.84, 37.57], [6.95, 9.48, 36.88], [2.14, 9.99, 36.88], [3.24, 7.79, 36.3], [0.45, 11.36, 35.49], [0.85, 8.1, 35.49], [1.95, 5.84, 34.79], [2.17, 10.08, 34.08], [6.91, 9.39, 34.08], [3.24, 7.79, 33.48], [0.46, 11.42, 32.76], [0.82, 8.04, 32.75], [4.55, 9.74, 32.22], [6.94, 9.43, 31.39], [2.15, 10.02, 31.39], [3.27, 7.76, 30.58], [0.82, 8.01, 29.98], [0.52, 11.42, 29.98], [1.95, 5.84, 29.43]], "relaxed_positions_A": [[1.95, 0.0, 7.23], [7.78, 1.95, 8.61], [7.78, 0.0, 9.86], [1.94, 1.95, 9.86], [1.94, 0.0, 11.11], [0.0, 1.95, 12.45], [1.95, 0.0, 14.62], [0.0, 1.95, 15.95], [0.0, 0.0, 17.21], [1.95, 1.95, 17.21], [1.95, 0.0, 18.47], [0.0, 1.95, 19.8], [1.95, 0.0, 21.98], [0.01, 1.97, 23.28], [7.8, 0.02, 24.54], [1.95, 1.95, 24.54], [1.95, 0.0, 25.75], [7.8, 2.0, 27.12], [1.95, 3.9, 7.23], [7.78, 5.84, 8.61], [7.78, 3.9, 9.86], [1.94, 5.84, 9.86], [1.94, 3.9, 11.11], [0.0, 5.84, 12.45], [1.95, 3.89, 14.62], [0.0, 5.84, 15.95], [0.0, 3.89, 17.21], [1.95, 5.84, 17.21], [1.95, 3.89, 18.47], [0.0, 5.84, 19.8], [1.95, 3.89, 21.98], [7.78, 5.81, 23.31], [7.79, 3.89, 24.57], [1.95, 5.84, 24.55], [1.99, 3.9, 25.79], [0.23, 5.72, 27.31], [1.95, 7.79, 7.23], [7.78, 9.73, 8.61], [7.78, 7.79, 9.86], [1.94, 9.73, 9.86], [1.94, 7.79, 11.11], [0.0, 9.73, 12.45], [1.95, 7.79, 14.62], [0.0, 9.73, 15.95], [0.0, 7.79, 17.21], [1.95, 9.73, 17.21], [1.95, 7.79, 18.47], [0.0, 9.73, 19.8], [1.95, 7.79, 21.98], [7.78, 9.74, 23.29], [7.76, 7.76, 24.56], [1.95, 9.73, 24.54], [1.9, 7.78, 25.79], [7.74, 9.75, 27.08], [5.84, 0.0, 7.23], [3.89, 1.95, 8.61], [3.89, 0.0, 9.86], [5.84, 1.95, 9.86], [5.84, 0.0, 11.11], [3.89, 1.95, 12.45], [5.84, 0.0, 14.62], [3.89, 1.95, 15.95], [3.89, 0.0, 17.21], [5.84, 1.95, 17.21], [5.84, 0.0, 18.47], [3.89, 1.95, 19.8], [5.84, 0.0, 21.98], [3.9, 1.94, 23.29], [3.88, 11.66, 24.54], [5.85, 1.96, 24.55], [5.84, 0.0, 25.76], [3.94, 1.93, 27.08], [5.84, 3.9, 7.23], [3.89, 5.84, 8.61], [3.89, 3.9, 9.86], [5.84, 5.84, 9.86], [5.84, 3.9, 11.11], [3.89, 5.84, 12.45], [5.84, 3.89, 14.62], [3.89, 5.84, 15.95], [3.89, 3.89, 17.21], [5.84, 5.84, 17.21], [5.84, 3.89, 18.47], [3.89, 5.84, 19.8], [5.84, 3.89, 21.98], [3.9, 5.87, 23.31], [3.92, 3.92, 24.56], [5.84, 5.84, 24.62], [5.82, 3.88, 25.82], [3.66, 5.96, 27.31], [5.84, 7.79, 7.23], [3.89, 9.73, 8.61], [3.89, 7.79, 9.86], [5.84, 9.73, 9.86], [5.84, 7.79, 11.11], [3.89, 9.73, 12.45], [5.84, 7.79, 14.62], [3.89, 9.73, 15.95], [3.89, 7.79, 17.21], [5.84, 9.73, 17.21], [5.84, 7.79, 18.47], [3.89, 9.73, 19.8], [5.84, 7.79, 21.98], [3.89, 9.71, 23.28], [3.89, 7.79, 24.57], [5.83, 9.72, 24.55], [5.86, 7.8, 25.82], [3.88, 9.68, 27.12], [2.77, 3.57, 40.81], [3.73, 0.32, 40.81], [7.14, 1.95, 40.43], [1.72, 1.58, 39.63], [4.78, 2.31, 39.63], [5.84, 11.68, 39.04], [3.48, 0.38, 38.2], [3.02, 3.53, 38.2], [4.54, 9.73, 37.61], [1.75, 1.69, 36.92], [4.73, 2.21, 36.92], [5.84, 0.0, 36.33], [3.05, 3.58, 35.53], [3.44, 0.32, 35.53], [4.54, 9.73, 34.82], [4.76, 2.3, 34.1], [1.73, 1.6, 34.1], [5.84, 0.0, 33.5], [3.08, 3.68, 32.77], [3.41, 0.24, 32.77], [7.12, 1.94, 32.22], [1.77, 1.72, 31.4], [4.71, 2.22, 31.4], [5.84, 0.0, 30.57], [3.31, 0.2, 29.96], [3.1, 3.7, 29.93], [4.53, 9.75, 29.5], [5.37, 7.47, 40.81], [6.33, 4.21, 40.81], [1.95, 5.84, 40.43], [4.31, 5.48, 39.63], [7.37, 6.21, 39.63], [0.65, 3.89, 39.04], [6.07, 4.27, 38.2], [5.61, 7.42, 38.2], [7.14, 1.95, 37.61], [4.35, 5.59, 36.92], [7.33, 6.1, 36.92], [0.65, 3.9, 36.33], [5.64, 7.47, 35.53], [6.03, 4.21, 35.53], [7.14, 1.95, 34.82], [7.35, 6.19, 34.09], [4.32, 5.49, 34.09], [0.65, 3.9, 33.47], [5.67, 7.55, 32.77], [6.01, 4.13, 32.77], [1.95, 5.84, 32.15], [4.39, 5.57, 31.39], [7.29, 6.11, 31.39], [0.64, 3.92, 30.56], [5.89, 4.05, 29.85], [5.79, 7.63, 29.85], [7.14, 1.93, 29.5], [0.18, 11.36, 40.81], [1.13, 8.1, 40.81], [4.55, 9.73, 40.43], [6.91, 9.37, 39.63], [2.18, 10.1, 39.63], [3.25, 7.79, 39.04], [0.88, 8.16, 38.2], [0.42, 11.31, 38.2], [1.94, 5.84, 37.61], [6.95, 9.48, 36.92], [2.14, 9.99, 36.92], [3.24, 7.79, 36.33], [0.45, 11.36, 35.53], [0.84, 8.1, 35.53], [1.95, 5.84, 34.81], [2.16, 10.08, 34.1], [6.92, 9.39, 34.1], [3.24, 7.79, 33.47], [0.48, 11.45, 32.77], [0.81, 8.01, 32.77], [4.55, 9.74, 32.22], [6.97, 9.47, 31.4], [2.13, 9.97, 31.4], [3.25, 7.76, 30.56], [0.8, 7.98, 29.93], [0.58, 11.49, 29.96], [1.95, 5.84, 29.38]], "largest_force_eV_per_A": 0.047}, "notes_on_the_results": {"warnings": ["The Fermi level has reached r²SCAN's own conduction band, whose carriers hold it back, so the barriers are less sure. The edges are read just behind the relaxed atoms.", "The comparison with measurements had no search of the whole zone, and took every spin–orbit shift from r²SCAN, so it doesn't test how the edges of BiOCl are found here."], "why_null": "Values of electron_barrier_eV, hole_barrier_eV, interface_dipole_eV and other_endings that aren't known to be sound are left out."}, "run_times": ["structure search with the learned potential PET-MAD and D3 (189 atoms): 300 s on 16 vCPUs (Intel Xeon).", "r²SCAN+rVV10 potentials and edges of a bulk crystal in our DFT code (6 atoms): 4 s on 16 vCPUs (AMD EPYC).", "HSE06 band edges of a bulk crystal in our DFT code (6 atoms): 6 s on 16 vCPUs (AMD EPYC).", "r²SCAN+rVV10 relaxation of a slab in our DFT code, 5 runs (81 to 189 atoms): 46 to 448 s each on 16 vCPUs (AMD EPYC, Intel Xeon).", "r²SCAN+rVV10 single point of a slab in our DFT code, 2 runs (189 atoms): 276 to 304 s each on 60 vCPUs (AMD EPYC).", "r²SCAN+rVV10 single point of a slab in our DFT code, 3 runs (81 to 108 atoms): 56 to 189 s each on 16 vCPUs (AMD EPYC, Intel Xeon).", "HSE06 band edges of BiOCl, at listed points and over the zone, in our DFT code (6 atoms): 12 s on 16 vCPUs (AMD EPYC).", "HSE06 band edges of BiOCl over the zone, without and with spin–orbit coupling, each started from r²SCAN, in our DFT code (6 atoms): 32 s on 16 vCPUs (Intel Xeon)."]}